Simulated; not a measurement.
{"formula": "YPt4Au8", "space_group": "I4/mmm", "property": "orbital make-up of the electronic states", "method": {"name": "r²SCAN, with Löwdin's projections of the states", "program": "our DFT code", "known_error": "In our tests on 61 crystals, our DFT code and VASP agreed within 0.05 eV on a centre and 1 point on a share nine times in ten, but another choice of orbitals often changes a share by 10 to 60% of itself, and typically moves a centre by 0.1 eV, or by 0.3 for an early metal's d and 0.7 for a metal's p."}, "notes": ["Our DFT code projects the states on free atoms' orbitals, made orthogonal by Löwdin's method, and our own script averages over energy, so counts and shares are approximate.", "A shell's centre is the mean energy of the middle 80% of its filled states, over all its element's atoms, and its marks are the means around their 10% and 90% points. Its count includes its share of the bonds, so a formally empty shell has one too.", "Energies are from the Fermi level, and states are counted down to −12 eV, or −17 for Y 4d. A shell may have gaps between its marks, so its centre is a mean and needn't be a level. Weight in a distant band can pull a mark far out, and the centre too.", "Densities of states are of both spins, and are converged to about 5%, except beside narrow peaks and in dips. Those at the Fermi level are averaged over about 0.1 eV, so beside a steep edge they take in its tail.", "The rest of the states lies in shells that aren't named, such as most elements' outer s, or in no orbital, as between the atoms. Most metals' empty p shells aren't projected on, so their neighbours' counts and shares take in part of that weight.", "The d shell of Y is wide enough to take in part of the neighbours' states, so its weight in the filled states and at the Fermi level can be too high.", "These states are calculated without spin–orbit coupling, which would split Au 5d and Pt 5d."], "structure": {"cell": {"a": 9.176, "c": 5.686}, "sites": [["Y", "2a", 0, 0, 0], ["Pt", "8f", 0.25, 0.25, 0.25], ["Au", "8i", 0.3259, 0, 0], ["Au", "8j", 0.2813, 0.5, 0]], "relaxed_in": "r²SCAN", "starting_structure": "a guess, made by putting other elements into a known structure and scaling its cell"}, "values": {"filled_shells": {"Y 4d": {"electrons_per_atom": 1.8, "centre_eV": -3.76, "lower_mark_eV": -6.3, "upper_mark_eV": -0.9}, "Pt 5d": {"electrons_per_atom": 9.1, "centre_eV": -2.93, "lower_mark_eV": -5.9, "upper_mark_eV": -0.9}, "Au 5d": {"electrons_per_atom": 9.7, "centre_eV": -4.21, "lower_mark_eV": -6.0, "upper_mark_eV": -1.9}}, "states_at_the_fermi_level_per_eV_per_atom": 0.37, "mean_states_per_eV_per_atom_in_ranges_from_the_fermi_level": {"−1.5 to 0 eV": 0.79, "−0.3 to 0 eV": 0.48, "0 to 0.3 eV": 0.27, "0 to 1.5 eV": 0.33}, "shares_at_the_fermi_level_percent": {"Pt 5d": 43, "Au 5d": 21, "Y 4d": 4, "the rest": 32}, "states_at_the_fermi_level_per_eV_per_atom_of_its_element": {"Y 4d": 0.21, "Pt 5d": 0.52, "Au 5d": 0.13}}, "ground_state": {"method": "r²SCAN", "program": "our DFT code", "energy_above_hull_meV_per_atom": 112, "magnetic_order": "none"}, "notes_on_the_results": {"notes": ["Within 1.5 eV of the Fermi level the density of states, per eV and atom and averaged over about 0.1 eV, is highest (1.42) at the lower end of that range. Within 1.5 eV of the Fermi level it is lowest (0.25) at +0.25 eV."]}, "run_times": {"this_property": ["Our DFT code, r²SCAN single point with density of states (13 atoms, 8×8×8 k-mesh, 14×14×14 k-mesh for the density of states): 60 s on 16 vCPUs (Intel Xeon)."]}}